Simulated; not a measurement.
{"film": "amorphous Ga–Zn oxide (Ga:Zn = 1:5)", "defect": "a doubly ionised oxygen vacancy", "series": "Oxygen vacancies in whole cells of amorphous In–Ga–Zn oxides, from film to film", "method": "Plane-wave PAW DFT in our DFT code, at the one k-point (¼, ¼, ¼) and at the film's own fixed lattice. r²SCAN found the structures, with the middle of a smooth cutoff at 330 eV in the searches and then at 540 eV. HSE06, DD-PBE0 and HISS are single points at those structures, at 510 eV. DD-PBE0 has 1/ε∞ = 0.288 of exact exchange, by the film's calculated ε∞, and HISS is a double range-separated hybrid. An even number of electrons was relaxed without spin, and then tested for a lower magnetic state in r²SCAN, but not in the hybrids. \"HSE06, relaxed\" has each structure converged again in HSE06. The search alone was at the k-point (½, ½, ½). A site is named by the metals about its O in the perfect film. A vacancy's site is the O's place that is left over when all O are matched to those by the least movement. The vacancy was relaxed at every O, and again with each near O halfway into it. Further starts came from a learned potential, which relaxed nine hard shakes at every O, and annealed the 16 lowest sites for 16 ps at up to 900 K. The neutral vacancy was relaxed at every O and about the lowest ionised forms, with metals drawn together, but had no anneal of its own, which may raise the level. A neutral form counts only if it keeps its electrons, though one that gives them to the conduction band may lie lower. A minimum or a hop wasn't kept if its atoms that move over 0.5 Å (16 or more, for a neutral form) form a chain across the cell, and so join their own images. A glass can relax for good when it's disturbed. So at low or limiting minima the defect was undone and the film relaxed, and any gain of over 0.05 eV was added back there, and at each minimum that is nearer to that film than to the first. That test can miss a gain, so a low site may still owe some of its depth to one. It can also find a gain that a form hadn't taken, which puts that form too high. A vacancy's O was put back in its own place and in other holes, 24 of them for the lowest sites. Hops between those minima were then tried in rounds, the likeliest to carry the flow first, by nudged elastic bands, and each saddle was converged and relaxed down both sides. It gets the lesser of their gains, and lies no lower than either. A converged elastic band also joins its own ends, at its top, and a low one that failed to was run longer, with twice the images. A band can step over a narrow saddle or a gain, or pass through a minimum or a hop that spans the cell, and so may join its ends too low. A minimum's chain across the cell was counted from the first film. But once the search had ended, up to two refused minima of charge +2 were tested further, if they lay over 0.05 eV under the lowest and had no chain as counted from a film that had relaxed for good. Each was kept if it stayed that low after more tests for a gain, and also after allowing for its change against plain vacancies in a cell four times as large. A gain that those tests found was also added back at any kept minimum that is nearer to its film than to every earlier one. The long-range barrier is the top of the lowest way that was found from a site to its own periodic image, over the cell's lowest site, without the zero-point energy. The diffusivity D is that of one defect in equilibrium on the whole periodic network, as the mean of three axes. The search aims at the lowest way in any direction, so D is often that of one channel, which repeats from cell to cell. Rates are from harmonic transition-state theory with quantum modes and no thermal expansion, times Skodje and Truhlar's tunnelling factor for a parabolic barrier. A prefactor is one saddle's rate divided by exp(−barrier/kT), so it includes the zero-point energy, which the barrier leaves out. Every method's rate has r²SCAN's prefactor, in which any other mode within 15 cm⁻¹ of zero counts as 15. The modes are the whole cell's, at the search's settings. A site's share of the time includes its vibrations' free energy, and a rate from the lowest site counts only for that site's share. Only the sites and saddles that matter most were converged at 540 eV, and have their own hybrids and modes. The rest keep the search's energies, moved as those moved on average, though a hybrid can reorder them by a few tenths of an eV. A linear fit of ours, of the hybrids' energies to interatomic distances, then picked any further minima of charge +2 that a hybrid might put under the lowest, and up to three of those were converged too. One was passed over if it lay in another relaxed film, or if its own or a neighbour's undoing showed a gain in r²SCAN, or by that fit one of over half its depth in a hybrid. No value is the fit's. It also picked saddles to converge, where their assumed heights made a hybrid's way across seem too low or too high. A step's free energy is never taken as lower than that of either end. Where unconverged minima more than halved D in that way, the weightiest were converged too. A missed hop would make D too low, and a missed deeper site too high. A real film also has rarer and deeper sites than one cell, and other defects that trap, so fewer defects should move more slowly there. A formation energy has the Fermi level at the same method's conduction edge, with the atoms at rest, counts O from ½O₂ and H from ½H₂, and has Kumagai and Oba's correction for a charge's images, as the mean over the cell's converged structures at that charge. The level is the Fermi level at which the lowest forms that were found at the two charges tie, wherever they lie in the cell. It's counted from that edge, so one in the gap is negative. D is the vacancy's, as the net flow of O that it carries, and not a tracer's. D at the edge is for the Fermi level at the conduction edge, if the ionised vacancy freely becomes the cell's lowest neutral one, which is assumed not to move. That one's hops would raise it, and a lower neutral form would lower it. It leaves out the charge +1, and the change in vibrations between those two. In, Ga and Zn count as bonded to O within 2.65, 2.35 and 2.5 Å, and to H within 2.45, 2.2 and 2.25. A bond to O is broken or made if it passes that by 0.15 Å on both sides.", "film's_making": "The film is modelled by 7 cubic, periodic and stoichiometric cells of 150 atoms, with no surface and no hydrogen of their own. A learned potential cooled each from a melt, at 30 K/ps from 1,900 to 700 K, at no pressure. Most compositions were cooled more slowly, but those like this one then tend to crystallise. 1 more of this film's cells was dropped for beginning to crystallise. r²SCAN relaxed the cells to zero pressure, though a cube keeps a shear stress of about 1 GPa, and aged them: it put a vacancy (neutral, and +2) or a proton at each O, or a hydride beside each metal atom, relaxed, undid that and relaxed again, and kept any form that was over 0.04 eV lower with no O–O or metal–metal bond. A wider search can still find lower ones. A sputtered or ALD film isn't made so, and its structure may differ.", "known_errors": "An ionised vacancy's change fills much of so small a cell, so one cell's figures are rough. In six cells of different compositions, r²SCAN's search went on with more starts at every O, about 65% more hops and a longer anneal at 1,000 K. That found a lower way across in three, by 0.10 to 0.32 eV, and moved the barrier by 0.13 eV (root mean square; 9%) and D at 300 °C by 0.9 of a decade. In 12 cells the lowest site and the two weightiest saddles were converged again in a cell eight times as large, in r²SCAN at the lower cutoff and with no new search. The heights of 19 saddles moved by 0.27 eV (root mean square; 19% of the mean barrier), and by up to 0.8, while 5 didn't converge. None of those cells was of lowered density. A minimum that is nearer to several relaxed films than to the first takes the greatest of their gains, which may be too much. At the search's own sites every method takes r²SCAN's gain, which the lowest has in about a third of the cells. Some of a site's depth in a hybrid may be a gain of the film's that r²SCAN lacks. The remaining tests were of single hops in such films. At the full cutoff and with opposite finite differences, 12 hops' r²SCAN prefactors moved by 0.08 of a decade (root mean square; 20%), but the harmonic approximation itself wasn't tested. At the same structures, 31 r²SCAN barriers differed in VASP by 0.05 eV (root mean square; 6%). Against the RPA at the same structures, 36 barriers of defects with H were on average 12% lower in r²SCAN, and 7 to 8% in HSE06 and DD-PBE0, while HISS's scattered by 12%. For 24 of bare vacancies, the root mean square difference was 5% in HSE06 and DD-PBE0, 10% in r²SCAN and 14% in HISS.", "lab_check": "We found no measured barrier or rate that is known to be this defect's, so these values are unchecked. Models of films' anneals and transistors' drift that were built on like calculations have missed their tests against measurements.", "cell": {"name": "cell 5", "atoms": "Ga12 Zn60 O78", "side_Å": 12.34, "film's_density_g/cm³": 5.27, "defects_per_cm³": "5e+20"}, "search": "613 relaxations and 630 tried hops gave 536 minima and 307 saddles that were kept. Of those, 4 sites and 13 tops were converged at 540 eV and kept, which in r²SCAN at 300 °C have 98% of the defect's time and 91% of the resistance. The main ones are given.", "lowest_sites": [{"site": "O 135 (Zn4)", "film's_change": {"furthest_move": "Zn by 1.91 Å", "move_over_0.5_Å": "8 Zn and 4 O", "bonds_broken": "8 Zn–O", "bonds_made": "9 Zn–O"}, "over_the_lowest_eV": {"r²SCAN": 0.0, "HSE06": 0.0, "DD-PBE0": 0.0, "HISS": 0.0, "HSE06, relaxed": 0.0}, "share_of_the_defect's_time_in_r²SCAN": {"100 °C": "41%", "400 °C": "19%"}}, {"site": "O 127 (Zn4)", "film's_change": {"furthest_move": "Zn by 2.05 Å", "move_over_0.5_Å": "11 Zn and 7 O", "bonds_broken": "8 Zn–O", "bonds_made": "9 Zn–O"}, "over_the_lowest_eV": {"r²SCAN": 0.05, "HSE06": 0.01, "DD-PBE0": 0.03, "HISS": 0.07, "HSE06, relaxed": 0.01}, "share_of_the_defect's_time_in_r²SCAN": {"100 °C": "34%", "400 °C": "29%"}}, {"site": "O 124 (Zn3)", "film's_change": {"furthest_move": "O by 1.82 Å", "move_over_0.5_Å": "11 O and 9 Zn", "bonds_broken": "10 Zn–O", "bonds_made": "10 Zn–O"}, "over_the_lowest_eV": {"r²SCAN": 0.1, "HSE06": 0.12, "DD-PBE0": 0.13, "HISS": 0.12, "HSE06, relaxed": 0.12}, "share_of_the_defect's_time_in_r²SCAN": {"100 °C": "21%", "400 °C": "42%"}}], "lowest_way_across_in_r²SCAN": {"steps": 16, "sites": "O 74 (Zn5), O 130 (Zn4), O 143 (Zn4), O 124 (Zn3), O 83 (GaZn2), O 92 (Zn4), O 73 (Zn4), O 74 (Zn5)"}, "limiting_steps": [{"step": "O moves into the vacancy", "top": "a saddle", "sites": ["Zn4", "Zn4"], "O_moves_Å": 2.38, "film's_change": {"furthest_move": "O by 2.38 Å", "move_over_0.5_Å": "1 O and 2 Zn", "bonds_broken": "3 Zn–O", "bonds_made": "2 Zn–O"}, "moving_O's_metals": "Zn at 1.85 Å (4 O), Zn at 1.95 Å (4 O), Zn at 1.96 Å (4 O)", "atoms_within_3.5_Å_of_the_moving_O_xyz": "O 0.00 0.00 0.00; Zn -0.22 -1.18 -1.41; Zn -0.29 1.90 0.32; Zn 1.87 0.15 0.54; O 1.12 1.65 1.72; Zn -2.67 -0.30 0.58; O -0.21 -2.81 -0.10; O -0.59 0.46 -2.77; O 1.87 -1.23 1.95; O -1.90 2.30 -0.73; Zn 0.77 0.29 2.98; O 0.87 2.90 -0.97; Zn 1.17 -2.80 1.17; Ga -2.27 1.11 -2.11; Zn 0.46 2.02 -2.64; O -3.22 -0.23 -1.27", "imaginary_wavenumber_cm⁻¹": 45, "over_the_lowest_site_eV": {"r²SCAN": 1.43, "HSE06": 1.5, "DD-PBE0": 1.51, "HISS": 1.5, "HSE06, relaxed": 1.5}, "prefactor_from_r²SCAN's_lowest_site_THz": {"100 °C": 16.0, "200 °C": 18.0, "300 °C": 19.0, "400 °C": 19.0}, "share_of_the_network's_resistance_in_r²SCAN": {"100 °C": "49%", "400 °C": "18%"}}, {"step": "the film rearranges about the defect", "top": "a saddle", "sites": ["Zn4"], "O_moves_Å": 1.58, "film's_change": {"furthest_move": "O by 1.58 Å", "move_over_0.5_Å": "5 O and 2 Zn", "bonds_broken": "1 Ga–O and 6 Zn–O", "bonds_made": "4 Zn–O"}, "moving_O's_metals": "Ga at 1.81 Å (4 O), Zn at 1.86 Å (4 O)", "atoms_within_3.5_Å_of_the_moving_O_xyz": "O 0.00 0.00 0.00; Ga -1.37 -1.13 -0.34; Zn 0.65 1.50 0.90; Zn -1.00 2.15 -1.07; Ga 1.07 -2.13 1.24; O -0.39 -2.66 0.24; O -2.73 1.50 -0.58; O 0.57 3.17 -0.34; O 2.42 1.41 1.66; O -2.03 -1.63 -1.97; O -2.88 -1.34 0.74; O -0.69 1.44 -2.86; Zn 2.13 -1.98 -1.53; O 1.39 -1.20 2.80; O 1.10 -1.05 -3.00; Ga 0.99 0.83 -3.16; O 2.71 -2.10 0.35", "imaginary_wavenumber_cm⁻¹": 134, "over_the_lowest_site_eV": {"r²SCAN": 1.59, "HSE06": 1.61, "DD-PBE0": 1.62, "HISS": 1.65, "HSE06, relaxed": 1.61}, "prefactor_from_r²SCAN's_lowest_site_THz": {"100 °C": 990.0, "200 °C": 960.0, "300 °C": 950.0, "400 °C": 940.0}, "share_of_the_network's_resistance_in_r²SCAN": {"100 °C": "21%", "400 °C": "12%"}}, {"step": "O moves into the vacancy", "top": "a shallow minimum, from which the path falls with no saddle", "sites": ["GaZn3", "Zn4"], "O_moves_Å": 1.72, "film's_change": {"furthest_move": "O by 1.72 Å", "move_over_0.5_Å": "3 O and 6 Zn", "bonds_broken": "1 Ga–O and 9 Zn–O", "bonds_made": "8 Zn–O"}, "moving_O's_metals": "Zn at 1.95 Å (4 O), Zn at 1.96 Å (4 O), Zn at 1.97 Å (4 O), Zn at 2.07 Å (4 O)", "atoms_within_3.5_Å_of_the_moving_O_xyz": "O 0.00 0.00 0.00; Zn 1.48 1.20 -0.43; Zn -0.96 0.40 -1.67; Zn -1.61 0.02 1.14; Zn 1.19 -0.69 1.54; O -0.23 -0.12 2.74; O -1.87 -1.40 -1.74; O 2.46 1.00 1.25; O 2.51 -0.14 -1.53; O -1.88 2.06 -1.04; O -1.96 -1.89 1.39; Zn 2.36 -2.00 -1.20; Zn -1.62 -2.88 -0.31; O 2.65 -1.88 0.72; O 0.92 2.98 -1.23; O 0.09 1.05 -3.19", "over_the_lowest_site_eV": {"r²SCAN": 1.44, "HSE06": 1.47, "DD-PBE0": 1.48, "HISS": 1.49, "HSE06, relaxed": 1.46}, "share_of_the_network's_resistance_in_r²SCAN": {"100 °C": "7%", "400 °C": "19%"}}, {"step": "O moves into the vacancy", "top": "a saddle", "sites": ["Zn4", "Zn5"], "O_moves_Å": 1.79, "film's_change": {"furthest_move": "O by 1.79 Å", "move_over_0.5_Å": "1 O and 1 Zn", "bonds_broken": "2 Zn–O", "bonds_made": "1 Zn–O"}, "moving_O's_metals": "Zn at 1.93 Å (4 O), Zn at 1.99 Å (4 O), Zn at 2.19 Å (4 O), Zn at 2.38 Å (4 O)", "atoms_within_3.5_Å_of_the_moving_O_xyz": "O 0.00 0.00 0.00; Zn -1.29 0.90 1.12; Zn 0.64 -0.35 -1.85; Zn -0.96 -1.90 0.53; Zn 1.93 1.38 0.13; Zn 2.06 -1.62 0.28; O 2.45 -0.09 -1.00; O -1.44 -0.87 2.16; O -1.86 2.23 -0.42; O 0.62 -2.77 1.06; Zn 0.22 -0.92 3.14; Zn -2.02 1.28 -2.26; O -0.46 0.36 -3.26; O 0.63 -2.21 -2.49", "imaginary_wavenumber_cm⁻¹": 82, "over_the_lowest_site_eV": {"r²SCAN": 1.5, "HSE06": 1.53, "DD-PBE0": 1.55, "HISS": 1.56, "HSE06, relaxed": 1.53}, "prefactor_from_r²SCAN's_lowest_site_THz": {"100 °C": 3200.0, "200 °C": 3300.0, "300 °C": 3400.0, "400 °C": 3400.0}, "share_of_the_network's_resistance_in_r²SCAN": {"100 °C": "4%", "400 °C": "8%"}, "sets_the_barrier_in": ["r²SCAN", "HSE06", "DD-PBE0", "HISS", "HSE06, relaxed"]}], "long-range_barrier_eV": {"r²SCAN": 1.5, "HSE06": 1.53, "DD-PBE0": 1.55, "HISS": 1.56, "HSE06, relaxed": 1.53}, "its_range_across_methods": {"eV": 0.06, "percent_of_their_mean": 4}, "that_barrier_plus_the_lowest_site's_formation_energy_eV": {"r²SCAN": 4.24, "HSE06": 4.62, "DD-PBE0": 5.6, "HISS": 5.69, "HSE06, relaxed": 4.64}, "plainly_relaxed_vacancies_over_the_lowest_site_in_r²SCAN_eV": {"least": 0.43, "median": 1.37}, "level_(+2/0)_between_the_lowest_forms,_from_the_conduction_edge_eV": {"r²SCAN": 0.15, "HSE06": -0.12, "DD-PBE0": -0.57, "HISS": -0.49, "HSE06, relaxed": -0.13}, "diffusivity": {"100 °C": {"log10_of_D_in_cm²/s": {"r²SCAN": -20.6, "HSE06": -21.3, "DD-PBE0": -21.5, "HISS": -21.4, "HSE06, relaxed": -21.4}, "range_in_decades": 0.8, "log10_of_D_at_the_edge": {"r²SCAN": -20.6, "HSE06": -24.0, "DD-PBE0": -36.3, "HISS": -34.3, "HSE06, relaxed": -24.3}}, "200 °C": {"log10_of_D_in_cm²/s": {"r²SCAN": -16.6, "HSE06": -17.0, "DD-PBE0": -17.1, "HISS": -17.1, "HSE06, relaxed": -17.0}, "range_in_decades": 0.6, "log10_of_D_at_the_edge": {"r²SCAN": -16.6, "HSE06": -19.0, "DD-PBE0": -28.7, "HISS": -27.1, "HSE06, relaxed": -19.2}}, "300 °C": {"log10_of_D_in_cm²/s": {"r²SCAN": -13.9, "HSE06": -14.3, "DD-PBE0": -14.4, "HISS": -14.4, "HSE06, relaxed": -14.3}, "range_in_decades": 0.4, "log10_of_D_at_the_edge": {"r²SCAN": -13.9}}, "400 °C": {"log10_of_D_in_cm²/s": {"r²SCAN": -12.1, "HSE06": -12.4, "DD-PBE0": -12.5, "HISS": -12.5, "HSE06, relaxed": -12.4}, "range_in_decades": 0.4, "log10_of_D_at_the_edge": {"r²SCAN": -12.1, "HSE06": -13.5, "DD-PBE0": -20.2, "HISS": -19.1, "HSE06, relaxed": -13.6}}}, "Arrhenius_fit_of_D": {"activation_energy_eV": {"r²SCAN": 1.42, "HSE06": 1.48, "DD-PBE0": 1.5, "HISS": 1.49, "HSE06, relaxed": 1.49}, "log10_of_D0_in_cm²/s": {"r²SCAN": -1.4, "HSE06": -1.2, "DD-PBE0": -1.2, "HISS": -1.3, "HSE06, relaxed": -1.2}}, "notes": ["The defect was undone at 63 minima of charge +2, and the film gained under 0.05 eV at each."], "run_times": ["rough r²SCAN relaxations of a search, in our DFT code, 184 runs (150 atoms): 42 to 1,553 s each on 4 vCPUs (AMD EPYC, Intel Xeon).", "rough r²SCAN searches for saddles, from guesses or nudged elastic bands, with their descents, in our DFT code, 570 runs (149 atoms): 65 to 3,381 s each on 4 vCPUs (AMD EPYC, Intel Xeon).", "rough r²SCAN nudged elastic bands with twice the images, and their saddles and descents, in our DFT code, 2 runs (149 atoms): 517 to 4,363 s each on 8 vCPUs (AMD EPYC, Intel Xeon).", "r²SCAN relaxation and single point, in our DFT code, 6 runs (149 atoms): 210 to 503 s each on 8 vCPUs (Intel Xeon).", "single points in HSE06, DD-PBE0, HISS, with the search for lower states, in our DFT code, 17 runs (149 atoms): 34 to 57 s each on one H100.", "HSE06 relaxation and single point, in our DFT code, 6 runs (149 atoms): 19 to 29 s each on one H100.", "the whole cell's rough r²SCAN force constants, by finite differences, in our DFT code, 15 runs (149 atoms): 97 to 157 s each on one H100.", "r²SCAN saddle search and single point, in our DFT code, 11 runs (149 atoms): 149 to 672 s each on 8 vCPUs (AMD EPYC, Intel Xeon).", "HSE06 saddle search and single point, in our DFT code, 11 runs (149 atoms): 22 to 34 s each on one H100.", "the molecule O₂ in each method, in our DFT code (2 atoms): 270 s on 8 vCPUs (AMD EPYC)."]}